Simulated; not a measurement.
{"material": "Fm-3m CaF₂(111) on R-3m Bi₂Te₃(0001)", "family": "junctions of semiconductors and insulators", "design": {"substrate": "Bi2Te3", "film": "CaF2", "fit": 1}, "method": "One abrupt interface between two stoichiometric slabs in vacuum, at 0 K, with the film strained to the substrate. Indices are on the axes of each space group's standard setting. Each crystal was relaxed beforehand in r²SCAN+rVV10 in VASP. The learned potential PET-MAD ranked its faces and endings, and with D3 chose the arrangement, and but for magnetic metals and some other magnets set the film's thinning and inner displacements and each slab's far face, which DFT holds as they are. r²SCAN+rVV10 in our DFT code (PAW, 480 eV, dipole correction) relaxed up to 6 Å on each side of the interface, and the same atoms of each slab alone, for up to three pairs of endings. The values are those of the pair with the highest work of separation less the cost of its two cuts, which is the potential's less what the bare slabs gain in DFT. Band edges are those of the unstrained bulk crystals in HSE06, plus any spin–orbit shift, lined up by the atoms' potentials in each slab's middle, and followed to the interface along any field there. The spin–orbit shifts of Bi₂Te₃ are HSE06's own, on that build. They're how far the whole zone's edges move, against the mean potential, when the coupling is turned on.", "check_against_measurements": {"summary": "The valence offsets were compared with published measurements on 103 pairs, whatever face was measured, and the conduction offsets on 40, many of them derived from measured gaps. They were 0.91 and 0.93 eV off (root mean square). Half of the valence offsets were within 0.38 eV, but 19 missed by over 1 eV, and the worst by 3.9 eV. Sorted afterwards, those with a face that is said to be made neutral by a partly filled plane, or with a warning of a field, did no better than predicting no change, and those with a gap of over 6 eV were about 1.2 eV off. The work and the dipole are unchecked. About a fifth of the library was added after this comparison: most of its magnets, ordered alloys and semimetals, every crystal of over 24 atoms, and those with Pr, Nd or a noble gas.", "properties": {"valence offset": {"bar": "missed, with a mean error in a change of 0.92 eV, against a bar of 0.35 and 1.76 for predicting no change", "least_change_taken_as_resolved": "0.95 eV"}, "conduction offset": {"bar": "missed, with a mean error in a change of 0.70 eV, against a bar of 0.35 and 1.42 for predicting no change", "least_change_taken_as_resolved": "0.95 eV"}}}, "known_limit": "Our DFT code often warns that a k-mesh, which is shifted off Γ, lacks the crystal's symmetry. For 107 bulk crystals with that warning, the HSE06 gaps were within 0.1 eV of VASP's. Its effect on the slabs is untested.", "warnings": ["Nothing tests how far the two crystals would react in time, or whether this interface could be grown. Other faces, endings or oxygen contents can give very different values."], "caution": "Some of these results are doubtful; see the notes after them.", "substrate": {"formula": "Bi2Te3", "space_group": "R-3m", "lattice_lengths_A": [4.393, 4.393, 31.582], "face": "(0001)", "cells_in_the_ending": 1, "outer_planes_before_relaxing": "Te, Bi at 1.7 Å", "on_the_relaxed_bare_face": "each element's outermost atom lies at a depth of 0.0 Å for Te and 1.7 Å for Bi", "hse06_gap_eV": 0.08, "r2scan_rvv10_gap_without_spin_orbit_coupling_eV": 0.72, "spin_orbit_coupling_included": true, "bare_ionisation_energy_eV": 5.3, "bare_electron_affinity_eV": 5.21}, "film": {"formula": "CaF2", "space_group": "Fm-3m", "lattice_lengths_A": [5.427, 5.427, 5.427], "face": "(111)", "cells_in_the_ending": 1, "outer_planes_before_relaxing": "F, Ca at 0.8 Å, F at 1.6 Å", "on_the_relaxed_bare_face": "each element's outermost atom lies at a depth of 0.0 Å for F and 0.8 Å for Ca", "note": "The lattice lengths are the unstrained crystal's, and the bare levels the strained film's.", "hse06_gap_eV": 9.49, "r2scan_rvv10_gap_without_spin_orbit_coupling_eV": 7.94, "spin_orbit_coupling_included": false, "bare_ionisation_energy_eV": 9.76, "bare_electron_affinity_eV": 0.27}, "fit": "4 cells of CaF₂(111) on 3 of Bi₂Te₃(0001), with [1-10] along [10-10], in 50.1 Å² and 117 atoms; the film is strained by −0.9% and −0.9% in the plane and +0.9% along its normal", "values": {"valence_offset_eV": -4.45, "conduction_offset_eV": 4.96, "work_of_separation_J_per_m2": 0.2, "shortest_distance_across_A": 3.2, "interface_dipole_eV": 0.02, "alignment": "straddling (type I), with the lower conduction edge in Bi₂Te₃ and the higher valence edge in Bi₂Te₃"}, "standard_errors": {}, "definitions": {"valence_offset_eV": "The film's valence edge less the substrate's.", "conduction_offset_eV": "The film's conduction edge less the substrate's.", "work_of_separation_J_per_m2": "The energy to part the interface into two relaxed slabs, with the film still strained.", "shortest_distance_across_A": "The shortest distance between an atom of the substrate and one of the film.", "interface_dipole_eV": "How far joining raises the film's levels against the substrate's, from where a common vacuum level puts them."}, "search": ["the learned potential PET-MAD, with D3's dispersion, relaxed 32 placings, and has a work of separation of 0.24 J/m² for this one", "Bi₂Te₃ ends, before relaxing and in one cell of its face, in Te, Bi at 1.7 Å", "CaF₂ ends, before relaxing and in one cell of its face, in F, Ca at 0.8 Å, F at 1.6 Å"], "other_endings": [], "bonding": "shortest distance across 3.20 Å (F–Te, the film's atom first); contacts within 1.17 times their covalent radii and 0.7 Å of both atoms' shortest: none", "structure": {"cell_A": [[0.0, 7.609, 0.0], [-6.59, -3.805, 0.0], [0.0, 0.0, 64.0]], "symbols": "Te Bi Te Bi Te Te Bi Te Bi Te Te Bi Te Bi Te Te Bi Te Bi Te Te Bi Te Bi Te Te Bi Te Bi Te Te Bi Te Bi Te Te Bi Te Bi Te Te Bi Te Bi Te F Ca F F Ca F F Ca F F Ca F F Ca F F Ca F F Ca F F Ca F F Ca F F Ca F F Ca F F Ca F F Ca F F Ca F F Ca F F Ca F F Ca F F Ca F F Ca F F Ca F F Ca F F Ca F F Ca F F Ca F", "substrate_atoms": 45, "positions_from_the_learned_potential_A": [[-4.39, 0.0, 7.52], [-2.19, 1.27, 9.23], [-4.39, 2.54, 11.29], [-4.39, 0.0, 13.33], [-2.2, 1.27, 15.05], [-4.39, 2.54, 18.06], [-2.2, 3.8, 19.78], [-2.2, 1.27, 21.82], [-4.39, 2.54, 23.86], [-2.2, 3.8, 25.58], [-2.2, 1.27, 28.59], [-4.39, 2.54, 30.31], [-4.41, -0.01, 32.34], [-2.2, 1.26, 34.39], [-4.37, 2.5, 36.08], [-6.58, -3.8, 7.52], [-4.39, -2.53, 9.23], [-6.59, -1.26, 11.29], [-6.59, -3.8, 13.33], [-4.39, -2.54, 15.05], [-6.59, -1.27, 18.06], [-4.39, -0.0, 19.78], [-4.39, -2.54, 21.82], [-6.59, -1.27, 23.86], [-4.39, -0.0, 25.58], [-4.39, -2.54, 28.59], [-0.0, 2.54, 30.31], [-6.57, 3.79, 32.33], [-4.4, -2.54, 34.41], [-0.03, 2.52, 36.11], [-2.19, 3.81, 7.52], [-6.58, 1.27, 9.23], [-2.19, -1.26, 11.29], [-2.2, 3.8, 13.33], [-0.0, 5.07, 15.05], [-2.2, -1.27, 18.06], [-0.0, -0.0, 19.78], [-0.0, 5.07, 21.82], [-2.2, -1.27, 23.86], [-0.0, -0.0, 25.58], [-6.59, 1.27, 28.59], [-2.2, -1.27, 30.31], [-2.2, 3.82, 32.33], [-0.01, 5.05, 34.41], [-2.2, -1.23, 36.09], [-4.12, -2.28, 56.48], [-1.92, 5.33, 55.65], [-3.02, -0.38, 54.85], [-1.92, 5.33, 53.3], [-3.03, -0.38, 52.51], [-4.12, -2.28, 51.7], [-3.02, -0.38, 50.14], [-4.12, -2.28, 49.34], [-1.92, 5.33, 48.54], [-4.12, -2.28, 46.97], [-1.92, 5.33, 46.18], [-3.02, -0.38, 45.38], [-1.92, 5.33, 43.8], [-3.02, -0.38, 43.02], [-4.12, -2.28, 42.2], [-3.02, -0.38, 40.65], [-4.12, -2.28, 39.89], [-1.92, 5.3, 39.04], [-4.12, 1.53, 56.48], [-1.92, 1.52, 55.65], [-3.02, 3.43, 54.85], [-1.92, 1.52, 53.3], [-3.03, 3.43, 52.51], [-4.12, 1.52, 51.7], [-3.02, 3.42, 50.14], [-4.12, 1.52, 49.34], [-1.92, 1.52, 48.54], [-4.12, 1.52, 46.97], [-1.92, 1.52, 46.18], [-3.02, 3.43, 45.38], [-1.92, 1.52, 43.8], [-3.02, 3.42, 43.02], [-4.12, 1.52, 42.19], [-3.02, 3.41, 40.64], [-4.12, 1.52, 39.86], [-1.93, 1.51, 38.99], [-0.82, -0.38, 56.48], [-5.22, 3.43, 55.65], [-6.31, -2.28, 54.85], [-5.22, 3.42, 53.3], [-6.32, -2.28, 52.51], [-0.83, -0.38, 51.7], [-6.32, -2.28, 50.14], [-0.83, -0.38, 49.34], [-5.22, 3.43, 48.54], [-0.83, -0.38, 46.97], [-5.22, 3.43, 46.18], [-6.32, -2.28, 45.38], [-5.22, 3.42, 43.8], [-6.32, -2.28, 43.02], [-0.82, -0.38, 42.19], [-6.32, -2.28, 40.65], [-0.83, -0.38, 39.87], [-5.24, 3.45, 39.02], [-0.82, 3.43, 56.48], [-5.22, -0.38, 55.65], [-6.31, 1.52, 54.85], [-5.22, -0.38, 53.3], [-6.32, 1.52, 52.51], [-0.83, 3.42, 51.7], [-6.32, 1.52, 50.14], [-0.83, 3.43, 49.34], [-5.22, -0.38, 48.54], [-0.83, 3.42, 46.97], [-5.22, -0.38, 46.18], [-6.32, 1.52, 45.38], [-5.22, -0.38, 43.8], [-6.32, 1.52, 43.02], [-0.83, 3.43, 42.19], [-6.31, 1.52, 40.64], [-0.82, 3.41, 39.86], [-5.19, -0.38, 39.0]], "relaxed_positions_A": [[-4.39, 0.0, 7.52], [-2.19, 1.27, 9.23], [-4.39, 2.54, 11.29], [-4.39, 0.0, 13.33], [-2.2, 1.27, 15.05], [-4.39, 2.54, 18.06], [-2.2, 3.8, 19.78], [-2.2, 1.27, 21.82], [-4.39, 2.54, 23.86], [-2.2, 3.8, 25.58], [-2.2, 1.27, 28.59], [-4.39, 2.54, 30.31], [-4.4, -0.01, 32.35], [-2.2, 1.27, 34.38], [-4.37, 2.52, 36.09], [-6.58, -3.8, 7.52], [-4.39, -2.53, 9.23], [-6.59, -1.26, 11.29], [-6.59, -3.8, 13.33], [-4.39, -2.54, 15.05], [-6.59, -1.27, 18.06], [-4.39, 0.0, 19.78], [-4.39, -2.54, 21.82], [-6.59, -1.27, 23.86], [-4.39, 0.0, 25.58], [-4.39, -2.54, 28.59], [0.0, 2.54, 30.31], [-6.57, 3.8, 32.35], [-4.39, -2.53, 34.39], [-0.02, 2.53, 36.1], [-2.19, 3.81, 7.52], [-6.58, 1.27, 9.23], [-2.19, -1.26, 11.29], [-2.2, 3.8, 13.33], [0.0, 5.07, 15.05], [-2.2, -1.27, 18.06], [0.0, 0.0, 19.78], [0.0, 5.07, 21.82], [-2.2, -1.27, 23.86], [0.0, 0.0, 25.58], [-6.59, 1.27, 28.59], [-2.2, -1.27, 30.31], [-2.2, 3.82, 32.35], [0.0, 5.07, 34.4], [-2.2, -1.23, 36.09], [-4.12, -2.28, 56.46], [-1.92, 5.32, 55.63], [-3.02, -0.38, 54.83], [-1.92, 5.32, 53.29], [-3.03, -0.38, 52.49], [-4.12, -2.29, 51.68], [-3.02, -0.38, 50.12], [-4.12, -2.29, 49.32], [-1.92, 5.32, 48.52], [-4.12, -2.29, 46.96], [-1.92, 5.32, 46.16], [-3.02, -0.38, 45.36], [-1.92, 5.32, 43.8], [-3.02, -0.38, 43.01], [-4.12, -2.29, 42.21], [-3.02, -0.38, 40.67], [-4.12, -2.28, 39.88], [-1.92, 5.3, 39.09], [-4.12, 1.52, 56.46], [-1.92, 1.52, 55.63], [-3.02, 3.42, 54.83], [-1.92, 1.52, 53.29], [-3.03, 3.42, 52.49], [-4.12, 1.52, 51.68], [-3.02, 3.42, 50.12], [-4.12, 1.52, 49.32], [-1.92, 1.52, 48.52], [-4.12, 1.52, 46.96], [-1.92, 1.52, 46.16], [-3.02, 3.42, 45.36], [-1.92, 1.52, 43.8], [-3.02, 3.42, 43.0], [-4.12, 1.52, 42.21], [-3.02, 3.41, 40.66], [-4.12, 1.52, 39.86], [-1.93, 1.51, 39.04], [-0.82, -0.38, 56.46], [-5.22, 3.42, 55.63], [-6.31, -2.28, 54.83], [-5.22, 3.42, 53.29], [-6.32, -2.29, 52.49], [-0.83, -0.38, 51.68], [-6.32, -2.29, 50.12], [-0.83, -0.38, 49.32], [-5.22, 3.42, 48.52], [-0.83, -0.38, 46.96], [-5.22, 3.42, 46.16], [-6.32, -2.29, 45.36], [-5.22, 3.42, 43.8], [-6.32, -2.29, 43.01], [-0.83, -0.38, 42.21], [-6.32, -2.28, 40.67], [-0.83, -0.38, 39.87], [-5.24, 3.45, 39.08], [-0.82, 3.42, 56.46], [-5.22, -0.38, 55.63], [-6.31, 1.52, 54.83], [-5.22, -0.38, 53.29], [-6.32, 1.52, 52.49], [-0.83, 3.42, 51.68], [-6.32, 1.52, 50.12], [-0.83, 3.42, 49.32], [-5.22, -0.38, 48.52], [-0.83, 3.42, 46.96], [-5.22, -0.38, 46.16], [-6.32, 1.52, 45.36], [-5.22, -0.38, 43.8], [-6.32, 1.52, 43.0], [-0.83, 3.42, 42.21], [-6.31, 1.52, 40.66], [-0.82, 3.41, 39.86], [-5.2, -0.38, 39.06]], "largest_force_eV_per_A": 0.005}, "notes_on_the_results": {"warnings": ["Spin–orbit coupling may close or invert Bi₂Te₃'s gap, so its edges may be out by a few tenths of an eV.", "The comparison with measurements had no search of the whole zone, and took every spin–orbit shift from r²SCAN, so it doesn't test how the edges of Bi₂Te₃ are found here."]}, "run_times": ["structure search with the learned potential PET-MAD and D3 (117 atoms): 203 s on 16 vCPUs (AMD EPYC).", "r²SCAN+rVV10 potentials and edges of a bulk crystal in our DFT code, 2 runs (3 to 5 atoms): 7 to 9 s each on 16 vCPUs (AMD EPYC, Intel Xeon).", "HSE06 band edges of a bulk crystal in our DFT code, 2 runs (3 to 5 atoms): 5 to 10 s each on 16 vCPUs (AMD EPYC, Intel Xeon).", "r²SCAN+rVV10 relaxation of a slab in our DFT code, 3 runs (45 to 117 atoms): 37 to 2,035 s each on 16 vCPUs (AMD EPYC, Intel Xeon).", "r²SCAN+rVV10 single point of a slab in our DFT code, 3 runs (45 to 117 atoms): 23 to 444 s each on 16 vCPUs (AMD EPYC, Intel Xeon).", "HSE06 band edges of Bi₂Te₃, at listed points and over the zone, in our DFT code (5 atoms): 14 s on 16 vCPUs (AMD EPYC).", "HSE06 band edges of Bi₂Te₃ over the zone, without and with spin–orbit coupling, each started from r²SCAN, in our DFT code (5 atoms): 174 s on 16 vCPUs (Intel Xeon).", "HSE06 band edges of CaF₂, at listed points and over the zone, in our DFT code (3 atoms): 7 s on 16 vCPUs (AMD EPYC)."]}